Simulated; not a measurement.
{"series": "added HX (0.7 per nm², or 1/3 for each (1×1) cell of the unreconstructed face), on β-Si₃N₄(0001) with 6.0 OH and 6.0 NH per nm²", "what_changes": "the halogen X", "about": "These values are gathered from the members' own records, and the series may have further members that aren't given here. A pair of members is compared in the methods that have both. The methods disagree on it if two put it in opposite orders, each by more than any stated margin, and it's otherwise too close to tell if one is within that margin. Signs are counted likewise. A percentage is null where the mean size is within the margin. Agreement between methods doesn't show that they're right.", "quantities": [{"quantity": "the mean energy of HX(g) → HX(surface, split or whole), in eV", "methods_and_checks": ["r²SCAN+rVV10, on the lowest structures that a search on learned potentials and DFT's relaxations found. A mean or a change counts from the starting surface. RPBE, rev-vdW-DF2 and HSE06 are single points on the r²SCAN+rVV10 structures and lattice, and of those only rev-vdW-DF2 has dispersion. The cell keeps the untreated lattice, so a modified layer can be strained. Energies have no zero-point, thermal or spin–orbit terms, and none is a barrier. These values haven't been checked against measurements. "], "members": [{"member": "F", "note": "The added atoms lie on the surface, and break none of its back bonds. Still whole: 0 of the 1 HF. Formed, and still on the surface: 1 H₂O. Its own record lists a doubt.", "r²SCAN+rVV10": -1.01, "RPBE": -0.7, "rev-vdW-DF2": -0.91, "HSE06": -0.85}, {"member": "Cl", "note": "The added atoms lie on the surface, and break none of its back bonds. Still whole: 0 of the 1 HCl. Its own record lists a doubt.", "r²SCAN+rVV10": -0.56, "RPBE": 0.0, "rev-vdW-DF2": -0.47, "HSE06": -0.29}], "agreement": {"margin": 0.03, "all methods": {"on_each_member's_sign": {"agree": 1, "disagree": 0, "too_close_to_tell": 1}, "on_each_pair's_order": {"agree": 1, "disagree": 0}}, "RPBE against r²SCAN+rVV10": {"on_each_member's_sign": {"agree": 1, "disagree": 0, "too_close_to_tell": 1}, "on_each_pair's_order": {"agree": 1, "disagree": 0}, "mean_difference": 0.435, "mean_absolute_difference_as_percent_of_the_mean_size": 55.4, "mean_absolute_difference_in_changes_between_members_as_percent_of_their_mean_size": 55.6}, "rev-vdW-DF2 against r²SCAN+rVV10": {"on_each_member's_sign": {"agree": 2, "disagree": 0}, "on_each_pair's_order": {"agree": 1, "disagree": 0}, "mean_difference": 0.095, "mean_absolute_difference_as_percent_of_the_mean_size": 12.1, "mean_absolute_difference_in_changes_between_members_as_percent_of_their_mean_size": 2.2}, "HSE06 against r²SCAN+rVV10": {"on_each_member's_sign": {"agree": 2, "disagree": 0}, "on_each_pair's_order": {"agree": 1, "disagree": 0}, "mean_difference": 0.215, "mean_absolute_difference_as_percent_of_the_mean_size": 27.4, "mean_absolute_difference_in_changes_between_members_as_percent_of_their_mean_size": 24.4}}}, {"quantity": "the rise of the vacuum level over the slab's inside, in eV", "methods_and_checks": ["r²SCAN+rVV10, on the lowest structures that a search on learned potentials and DFT's relaxations found. A mean or a change counts from the starting surface. RPBE, rev-vdW-DF2 and HSE06 are single points on the r²SCAN+rVV10 structures and lattice, and of those only rev-vdW-DF2 has dispersion. The cell keeps the untreated lattice, so a modified layer can be strained. Energies have no zero-point, thermal or spin–orbit terms, and none is a barrier. These values haven't been checked against measurements. "], "members": [{"member": "F", "note": "Its own record lists a doubt.", "r²SCAN+rVV10": -0.65, "RPBE": -0.63, "rev-vdW-DF2": -0.65, "HSE06": -0.66}, {"member": "Cl", "note": "Its own record lists a doubt.", "r²SCAN+rVV10": 0.43, "RPBE": 0.44, "rev-vdW-DF2": 0.4, "HSE06": 0.44}], "agreement": {"margin": 0.03, "all methods": {"on_each_member's_sign": {"agree": 2, "disagree": 0}, "on_each_pair's_order": {"agree": 1, "disagree": 0}}, "RPBE against r²SCAN+rVV10": {"on_each_member's_sign": {"agree": 2, "disagree": 0}, "on_each_pair's_order": {"agree": 1, "disagree": 0}, "mean_difference": 0.015, "mean_absolute_difference_as_percent_of_the_mean_size": 2.8, "mean_absolute_difference_in_changes_between_members_as_percent_of_their_mean_size": 0.9}, "rev-vdW-DF2 against r²SCAN+rVV10": {"on_each_member's_sign": {"agree": 2, "disagree": 0}, "on_each_pair's_order": {"agree": 1, "disagree": 0}, "mean_difference": -0.015, "mean_absolute_difference_as_percent_of_the_mean_size": 2.8, "mean_absolute_difference_in_changes_between_members_as_percent_of_their_mean_size": 2.8}, "HSE06 against r²SCAN+rVV10": {"on_each_member's_sign": {"agree": 2, "disagree": 0}, "on_each_pair's_order": {"agree": 1, "disagree": 0}, "mean_difference": 0.0, "mean_absolute_difference_as_percent_of_the_mean_size": 1.9, "mean_absolute_difference_in_changes_between_members_as_percent_of_their_mean_size": 1.9}}}, {"quantity": "the energy to take off NH₃(g), in eV", "methods_and_checks": ["r²SCAN+rVV10. Each value is one local removal from the lowest structure that a search found, with ligands from within 5 Å. What stays behind was only relaxed, so a value is an upper bound, and can jump by several eV between members with the atom that was within reach and how well its hole heals. All the methods share those structures, so their agreement doesn't make such a jump a trend in etching. None has been checked against a measurement. RPBE, rev-vdW-DF2 and HSE06 are single points on the r²SCAN+rVV10 structures and lattice, and of those only rev-vdW-DF2 has dispersion. The cell keeps the untreated lattice, so a modified layer can be strained. Energies have no zero-point, thermal or spin–orbit terms, and none is a barrier."], "members": [{"member": "F", "note": "Bonds cut: 2 Si–N and 2 O–H. It had 1 of its 3 ligands, and took 2 from other atoms. Its own record lists a doubt.", "r²SCAN+rVV10": 4.93, "RPBE": 3.65, "rev-vdW-DF2": 4.47, "HSE06": 4.59}, {"member": "Cl", "note": "Bonds cut: 2 Si–N, 1 O–H and 1 N–H. It had 1 of its 3 ligands, and took 2 from other atoms. Its own record lists a doubt.", "r²SCAN+rVV10": 4.67, "RPBE": 3.28, "rev-vdW-DF2": 4.24, "HSE06": 4.3}], "agreement": {"margin": 0.03, "all methods": {"on_each_member's_sign": {"agree": 2, "disagree": 0}, "on_each_pair's_order": {"agree": 1, "disagree": 0}}, "RPBE against r²SCAN+rVV10": {"on_each_member's_sign": {"agree": 2, "disagree": 0}, "on_each_pair's_order": {"agree": 1, "disagree": 0}, "mean_difference": -1.33, "mean_absolute_difference_as_percent_of_the_mean_size": 27.8, "mean_absolute_difference_in_changes_between_members_as_percent_of_their_mean_size": 42.3}, "rev-vdW-DF2 against r²SCAN+rVV10": {"on_each_member's_sign": {"agree": 2, "disagree": 0}, "on_each_pair's_order": {"agree": 1, "disagree": 0}, "mean_difference": -0.445, "mean_absolute_difference_as_percent_of_the_mean_size": 9.3, "mean_absolute_difference_in_changes_between_members_as_percent_of_their_mean_size": 11.5}, "HSE06 against r²SCAN+rVV10": {"on_each_member's_sign": {"agree": 2, "disagree": 0}, "on_each_pair's_order": {"agree": 1, "disagree": 0}, "mean_difference": -0.355, "mean_absolute_difference_as_percent_of_the_mean_size": 7.4, "mean_absolute_difference_in_changes_between_members_as_percent_of_their_mean_size": 11.5}}}]}